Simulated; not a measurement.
{"property": "local vibrational modes of a defect", "host": "SiGe, ordered as zinc blende (the real alloy is random)", "formula": "SiGe", "defect": "Ga on a site of Si paired with P on a site of Ge", "symbol": "Ga_Si–P_Ge", "charge": "0", "space_group_of_the_host": "F-43m", "series": ["Local modes of P on a site of Ge paired with another defect, in SiGe, ordered as zinc blende (the real alloy is random)", "Local modes of Ga_Si–P_Ge in SiGe, ordered as zinc blende (the real alloy is random), by charge", "Local modes of Ga_Si–P_Ge(0) across hosts"], "method": "Every value is calculated by DFT, and not measured, in the plane-wave PAW program VASP 6.6.1, and is in the meta-GGA r²SCAN unless it's under another method's name. The cell has 64 sites, on the lattice of r²SCAN in our DFT code, with a shifted 2×2×2 k-mesh, a cutoff of 500 eV and the PAW files Ga_d_GW, Ge_d, P_GW and Si. Each run began with a rough one in PBEsol. The form and spin that it starts from were the lowest at this charge in HSE06, in a search of many sites, shapes and spins in our DFT code, on an earlier build, in which this charge is stable for some Fermi levels. That leaves out states whose carrier spreads into the host's bands. Such a search misses a lower form in about 4% of cases. r²SCAN relaxed that start, and moved the light atom (P#1) by ±0.02 Å along three axes. The other force constants began as the perfect supercell's in r²SCAN, with guessed springs for new bonds. Those that a local mode needs were then calculated, by further moves along it, until at least 95% of it lay along calculated moves. That analysis is by our own code. To compare methods, r²SCAN, the screened hybrid HSE06 and the GGAs PBEsol and RPBE were each set to relax the defect in a cell of 64 sites with one k-point, and to move it there along the highest of those modes, up to three (only the highest of a degenerate set), allowing for a small change in their shape. All keep that one lattice. Each method's own would change its values. There is no dispersion term, spin–orbit coupling, temperature or zero-point expansion of the lattice.", "lab_check": "For modes of heavier atoms, r²SCAN passed a check against 45 measured lines in semiconductors, with none in an oxide. It found no mode for one. Its harmonic values of the rest were 2.0% off on average and 9% at worst, and its changes between defects in one host were 8% off, with the right sign in 269 of the 270 that were over 3%. HSE06 was about 2% off, and PBEsol and RPBE 3 to 4% too low. Over both H and heavier atoms, 45 isotope shifts were 4.6% off. Most of the measured lines were read in abstracts, reviews and tables, and no mode in a gap of the host's bands was among them.", "known_error": "No larger cell was tried in this host. In silicon, a cell of this size with this k-mesh mostly gave wavenumbers up to 3% lower than one of 216 sites, and another structure for H beside Pt or Ag. Harder PAW files at 950 eV changed 115 defects' modes by 0.5% on average and 7% at most. Moving every atom changed three defects' by at most 0.2%. A mode near a band's edge can count as local in one cell and not in another, and one can be missed if it's weakly localised, above all in a gap, or if it lies mostly on a displaced neighbour. Under 1,000 cm⁻¹ HSE06's values, which come from its forces, are now and then rough. ", "definitions": "A local mode here lies outside the perfect crystal's phonon bands (over 1% above their top, or in a gap and 2.5% clear of them), and has at least 30% of its kinetic energy on the light atoms and their neighbours. The defect's other atoms may have modes of their own, which are given apart, and only where they were calculated and lie over 2% above the bands. The point group is that of the atoms within about 3 Å of the defect, to 0.05 Å. Modes that it makes degenerate are given as one, at their mean, since the cell's shape and its k-points can split them, and can lower the point group too. Wavenumbers are harmonic unless they're called anharmonic, and are for each element's commonest isotope. Whether a mode shows in infrared absorption or Raman scattering isn't calculated. A light atom's force constants and own wavenumbers are with every other atom held, along its three principal axes, and aren't lines of a spectrum. Its quartiles are those of the wavenumbers among which its kinetic energy along that axis is shared once all atoms move. Inside the host's bands these are rough, since they rest mostly on the perfect crystal's force constants, and are no sharp lines. A small v is a vacancy.", "notes": ["The perfect host's force constants were calculated with the PAW file Ge_d_GW in place of Ge_d."], "structure_in_r²SCAN": {"shape": "One Ga lies on a 4-fold site of Si, with 3 Ge at 2.42 to 2.43 Å and 1 P at 2.44 Å. One P lies on a 4-fold site of Ge, with 3 Si at 2.33 Å and 1 Ga at 2.44 Å. Those two atoms are 2.44 Å apart.", "point_group": "C3v", "atoms_Å": {"P#1": "0.000 0.000 0.000", "Si#2": "-1.337 -1.337 1.369", "Si#3": "-1.337 1.369 -1.337", "Si#4": "1.369 -1.337 -1.337", "Ga#5": "1.406 1.406 1.406", "Ge#6": "0.048 -2.727 2.789", "Ge#7": "2.789 -2.727 0.048", "Ge#8": "2.804 0.003 2.805", "Ge#9": "0.003 2.804 2.805", "Ge#10": "2.805 2.804 0.003"}, "largest_force_left_eV/Å": 0.008}, "electrons_in_r²SCAN": {"net_spin_μB": 0, "least_gap_within_one_spin_at_the_k_point_eV": 1.33, "energies_of_other_net_spins_above_it_unrelaxed_with_64_sites_and_one_k_point_eV": {"2 μB": 1.29}}, "top_of_the_host's_phonon_bands_in_r²SCAN": "416 cm⁻¹, from the force constants of a perfect cell of 216 sites.", "local_modes": [{"r²SCAN_wavenumber_cm⁻¹": 428, "degeneracy": 2, "split_in_this_cell_into_cm⁻¹": [428, 428], "lies": "3% above the host's phonon bands", "shares_of_its_kinetic_energy": {"P#1": 0.32, "Si#4": 0.15, "Si#3": 0.15, "Si#2": 0.14}, "by_method_with_64_sites_and_one_k_point_cm⁻¹": {"r²SCAN": 432, "HSE06": 442, "PBEsol": 423, "RPBE": 432}, "methods'_range_as_%_of_their_mean": 4.4}, {"r²SCAN_wavenumber_cm⁻¹": 293, "degeneracy": 1, "lies": "in the gap between the host's phonon bands, from 244 to 345 cm⁻¹", "motion": "It mainly stretches Ga#5–P#1.", "shares_of_its_kinetic_energy": {"P#1": 0.51, "Ga#5": 0.14, "Si#4": 0.07, "Si#3": 0.07, "Si#2": 0.07}, "moves_for_a_longest_of_1": {"P#1": "-0.57 -0.58 -0.58", "Si#2": "-0.27 -0.27 0.09", "Si#3": "-0.28 0.09 -0.27", "Si#4": "0.10 -0.28 -0.27", "Ga#5": "0.21 0.19 0.22"}, "changes_of_bonds_with_those_moves": {"P#1–Ga#5": 1.36}, "direction_of_P#1's_move": "0° from a ⟨111⟩ direction", "by_method_with_64_sites_and_one_k_point_cm⁻¹": {"r²SCAN": 296, "HSE06": 300, "PBEsol": 290, "RPBE": 294}, "methods'_range_as_%_of_their_mean": 3.5}, {"r²SCAN_wavenumber_cm⁻¹": 270, "degeneracy": 2, "split_in_this_cell_into_cm⁻¹": [270, 269], "lies": "in the gap between the host's phonon bands, from 244 to 345 cm⁻¹", "motion": "It's mostly a motion of other atoms, with under a tenth of its kinetic energy on P#1.", "shares_of_its_kinetic_energy": {"Ga#5": 0.51, "Ge#8": 0.13, "Ge#10": 0.13, "Ge#9": 0.13}, "by_method_with_64_sites_and_one_k_point_cm⁻¹": {"r²SCAN": 271, "HSE06": 273, "PBEsol": 265, "RPBE": 269}, "methods'_range_as_%_of_their_mean": 3.2}, {"r²SCAN_wavenumber_cm⁻¹": 251, "degeneracy": 2, "split_in_this_cell_into_cm⁻¹": [251, 251], "lies": "in the gap between the host's phonon bands, from 244 to 345 cm⁻¹", "shares_of_its_kinetic_energy": {"P#1": 0.18, "Ge#6": 0.05, "Ge#7": 0.05, "Si#2": 0.04, "Si#3": 0.04, "Si#4": 0.04}}], "light_atoms_in_r²SCAN": [{"atom": "P#1", "neighbours_Å": {"Si#4": 2.334, "Si#2": 2.335, "Si#3": 2.335, "Ga#5": 2.435}, "principal_axes": [{"axis": "0.66 0.08 -0.74", "force_constant_eV/Å²": 12.3, "own_wavenumber_cm⁻¹": 328, "quartiles_cm⁻¹": [220, 250, 430]}, {"axis": "0.47 -0.81 0.34", "force_constant_eV/Å²": 12.3, "own_wavenumber_cm⁻¹": 328, "quartiles_cm⁻¹": [220, 250, 430]}, {"axis": "0.58 0.57 0.58", "force_constant_eV/Å²": 11.0, "own_wavenumber_cm⁻¹": 311, "quartiles_cm⁻¹": [290, 290, 370]}]}], "bonds_by_method_with_64_sites_and_one_k_point_Å": {"mean from P#1 to Si#4, Si#2 and Si#3": {"r²SCAN": 2.335, "HSE06": 2.331, "PBEsol": 2.335, "RPBE": 2.329}}, "host_crystal": {"primitive_cell_Å": ["2.7734 -2.7734 0.0000", "-2.7734 0.0000 -2.7734", "2.7734 2.7734 0.0000"], "supercell_matrices": {"64 sites": [[2, 4, 2], [2, 0, 2], [2, 0, -2]]}}, "run_times": ["r²SCAN relaxation, force constants and local modes, in VASP, in the small cell, on a 2×2×2 k-mesh (64 atoms): 3,966 s on 32 vCPUs (Intel Xeon).", "r²SCAN relaxation and displacements, in VASP, in the small cell (64 atoms): 769 s on 16 vCPUs (Intel Xeon).", "HSE06 relaxation and displacements, in VASP, in the small cell (64 atoms): 1,694 s on 32 vCPUs (Intel Xeon).", "PBEsol relaxation and displacements, in VASP, in the small cell (64 atoms): 311 s on 16 vCPUs (Intel Xeon).", "RPBE relaxation and displacements, in VASP, in the small cell (64 atoms): 367 s on 16 vCPUs (Intel Xeon).", "r²SCAN single point at another spin, in VASP, in the small cell (64 atoms): 241 s on 16 vCPUs (Intel Xeon)."]}